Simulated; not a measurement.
{"material": "P6₃/mmc K₃Bi(0001) on P-3m1 ZrS₂(0001)", "family": "junctions of semiconductors and insulators", "design": {"substrate": "ZrS2", "film": "K3Bi", "fit": 1}, "method": "One abrupt interface between two stoichiometric slabs in vacuum, at 0 K, with the film strained to the substrate. Indices are on the axes of each space group's standard setting. Each crystal was relaxed beforehand in r²SCAN+rVV10 in VASP. The learned potential PET-MAD ranked its faces and endings, and with D3 chose the arrangement, and but for magnetic metals and some other magnets set the film's thinning and inner displacements and each slab's far face, which DFT holds as they are. r²SCAN+rVV10 in our DFT code (PAW, 480 eV, dipole correction) relaxed up to 6 Å on each side of the interface, and the same atoms of each slab alone, for up to three pairs of endings. The values are those of the pair with the highest work of separation less the cost of its two cuts, which is the potential's. Band edges are those of the unstrained bulk crystals in HSE06, plus any spin–orbit shift, lined up by the atoms' potentials in each slab's middle, and followed to the interface along any field there. The spin–orbit shifts of K₃Bi are HSE06's own, on that build. They're how far the whole zone's edges move, against the mean potential, when the coupling is turned on. The spin–orbit shifts of ZrS₂ are from r²SCAN in VASP.", "check_against_measurements": {"summary": "The valence offsets were compared with published measurements on 103 pairs, whatever face was measured, and the conduction offsets on 40, many of them derived from measured gaps. They were 0.91 and 0.93 eV off (root mean square). Half of the valence offsets were within 0.38 eV, but 19 missed by over 1 eV, and the worst by 3.9 eV. Sorted afterwards, those with a face that is said to be made neutral by a partly filled plane, or with a warning of a field, did no better than predicting no change, and those with a gap of over 6 eV were about 1.2 eV off. The work and the dipole are unchecked. About a fifth of the library was added after this comparison: most of its magnets, ordered alloys and semimetals, every crystal of over 24 atoms, and those with Pr, Nd or a noble gas.", "properties": {"valence offset": {"bar": "missed, with a mean error in a change of 0.92 eV, against a bar of 0.35 and 1.76 for predicting no change", "least_change_taken_as_resolved": "0.95 eV"}, "conduction offset": {"bar": "missed, with a mean error in a change of 0.70 eV, against a bar of 0.35 and 1.42 for predicting no change", "least_change_taken_as_resolved": "0.95 eV"}}}, "warnings": ["Nothing tests how far the two crystals would react in time, or whether this interface could be grown. Other faces, endings or oxygen contents can give very different values."], "caution": "Some of these results are doubtful; see the notes after them.", "substrate": {"formula": "ZrS2", "space_group": "P-3m1", "lattice_lengths_A": [3.678, 3.678, 5.856], "face": "(0001)", "cells_in_the_ending": 1, "outer_planes_before_relaxing": "S, Zr at 1.4 Å, S at 2.9 Å", "on_the_relaxed_bare_face": "each element's outermost atom lies at a depth of 0.0 Å for S and 1.4 Å for Zr", "hse06_gap_eV": 1.67, "r2scan_rvv10_gap_without_spin_orbit_coupling_eV": 1.17, "spin_orbit_coupling_included": true, "bare_ionisation_energy_eV": 6.84, "bare_electron_affinity_eV": 5.17}, "film": {"formula": "K3Bi", "space_group": "P6_3/mmc", "lattice_lengths_A": [6.129, 6.129, 10.856], "face": "(0001)", "cells_in_the_ending": 1, "outer_planes_before_relaxing": "K, KBi at 1.8 Å", "on_the_relaxed_bare_face": "each element's outermost atom lies at a depth of 0.0 Å for K and 1.7 Å for Bi", "note": "The lattice lengths are the unstrained crystal's, and the bare levels the strained film's.", "hse06_gap_eV": 0.06, "r2scan_rvv10_gap_without_spin_orbit_coupling_eV": 0.44, "spin_orbit_coupling_included": true, "bare_ionisation_energy_eV": 2.43, "bare_electron_affinity_eV": 2.37}, "fit": "1 cell of K₃Bi(0001) on 3 of ZrS₂(0001), with [2-1-10] along [1-100], in 35.1 Å² and 56 atoms; the film is strained by +3.9% and +3.9% in the plane and −1.1% along its normal", "values": {"valence_offset_eV": 1.38, "conduction_offset_eV": -0.23, "work_of_separation_J_per_m2": 0.67, "shortest_distance_across_A": 3.08, "interface_dipole_eV": -3.02, "alignment": "straddling (type I), with the lower conduction edge in K₃Bi and the higher valence edge in K₃Bi"}, "standard_errors": {}, "definitions": {"valence_offset_eV": "The film's valence edge less the substrate's.", "conduction_offset_eV": "The film's conduction edge less the substrate's.", "work_of_separation_J_per_m2": "The energy to part the interface into two relaxed slabs, with the film still strained.", "shortest_distance_across_A": "The shortest distance between an atom of the substrate and one of the film.", "interface_dipole_eV": "How far joining raises the film's levels against the substrate's, from where a common vacuum level puts them."}, "search": ["the learned potential PET-MAD, with D3's dispersion, relaxed 32 placings, and has a work of separation of 0.77 J/m² for this one", "ZrS₂ ends, before relaxing and in one cell of its face, in S, Zr at 1.4 Å, S at 2.9 Å", "K₃Bi ends, before relaxing and in one cell of its face, in K, KBi at 1.8 Å"], "other_endings": [], "bonding": "shortest distance across 3.08 Å (K–S, the film's atom first); contacts within 1.17 times their covalent radii and 0.7 Å of both atoms' shortest: K–S 17.1 per nm² at 3.08–3.38 Å", "structure": {"cell_A": [[0.0, 6.37, 0.0], [-5.517, -3.185, 0.0], [0.0, 0.0, 61.44]], "symbols": "S Zr S S Zr S S Zr S S Zr S S Zr S S Zr S S Zr S S Zr S S Zr S S Zr S S Zr S S Zr S K K Bi K K K Bi K K K Bi K K K Bi K K K Bi K", "substrate_atoms": 36, "positions_from_the_learned_potential_A": [[-1.84, 1.05, 6.89], [-3.68, -0.01, 8.33], [-3.68, 2.12, 9.77], [-1.84, 1.06, 12.69], [-3.68, -0.0, 14.13], [-3.68, 2.12, 15.57], [-1.84, 1.06, 18.54], [-3.68, -0.0, 19.98], [-3.68, 2.12, 21.43], [-1.84, 1.06, 24.33], [-3.67, 0.0, 25.74], [-3.68, 2.11, 27.25], [-3.68, 4.24, 6.89], [-0.0, 6.36, 8.33], [-0.0, 2.12, 9.77], [-3.68, -2.12, 12.69], [0.0, 0.0, 14.13], [0.0, 2.12, 15.57], [-3.68, -2.12, 18.54], [0.0, 0.0, 19.98], [0.0, 2.12, 21.43], [-3.68, -2.12, 24.33], [-5.51, -3.18, 25.74], [-0.01, 2.14, 27.25], [-0.0, 4.24, 6.89], [-1.84, 3.17, 8.33], [-1.84, 5.3, 9.77], [0.0, 4.25, 12.69], [-1.84, 3.19, 14.13], [-1.84, 5.31, 15.57], [0.0, 4.25, 18.54], [-1.84, 3.19, 19.98], [-1.84, 5.31, 21.43], [-5.52, 1.06, 24.33], [-1.84, 3.19, 25.74], [-1.82, 5.31, 27.24], [-3.64, 4.26, 54.55], [-5.48, 1.08, 52.74], [-1.79, 1.08, 52.83], [-3.65, 4.26, 50.93], [-1.8, 1.08, 49.18], [-5.48, 1.08, 47.38], [-3.65, 4.26, 47.38], [-1.8, 1.08, 45.57], [-3.64, 4.26, 43.81], [-5.48, 1.08, 42.0], [-1.8, 1.07, 42.0], [-3.64, 4.26, 40.2], [-1.8, 1.08, 38.44], [-5.48, 1.08, 36.64], [-3.65, 4.26, 36.64], [-1.8, 1.08, 34.83], [-3.62, 4.27, 32.96], [-0.01, 4.25, 30.02], [-1.84, 1.07, 31.32], [-3.69, -2.12, 29.48]], "relaxed_positions_A": [[-1.84, 1.05, 6.89], [-3.68, -0.01, 8.33], [-3.68, 2.12, 9.77], [-1.84, 1.06, 12.69], [-3.68, 0.0, 14.13], [-3.68, 2.12, 15.57], [-1.84, 1.06, 18.54], [-3.68, 0.0, 19.98], [-3.68, 2.12, 21.43], [-1.83, 1.06, 24.37], [-3.67, 0.0, 25.8], [-3.67, 2.11, 27.31], [-3.68, 4.24, 6.89], [-0.0, 6.36, 8.33], [-0.0, 2.12, 9.77], [-3.68, -2.12, 12.69], [0.0, 0.0, 14.13], [0.0, 2.12, 15.57], [-3.68, -2.12, 18.54], [0.0, 0.0, 19.98], [0.0, 2.12, 21.43], [-3.67, -2.12, 24.37], [-5.51, -3.18, 25.8], [-0.01, 2.13, 27.31], [-0.0, 4.24, 6.89], [-1.84, 3.17, 8.33], [-1.84, 5.3, 9.77], [0.0, 4.25, 12.69], [-1.84, 3.19, 14.13], [-1.84, 5.31, 15.57], [0.0, 4.25, 18.54], [-1.84, 3.19, 19.98], [-1.84, 5.31, 21.43], [-5.51, 1.06, 24.37], [-1.83, 3.19, 25.8], [-1.82, 5.32, 27.31], [-3.63, 4.27, 54.48], [-5.47, 1.08, 52.68], [-1.78, 1.09, 52.77], [-3.64, 4.26, 50.87], [-1.8, 1.08, 49.12], [-5.48, 1.08, 47.31], [-3.64, 4.27, 47.31], [-1.8, 1.08, 45.51], [-3.64, 4.27, 43.75], [-5.48, 1.08, 41.94], [-1.79, 1.08, 41.94], [-3.64, 4.27, 40.14], [-1.8, 1.08, 38.38], [-5.48, 1.08, 36.58], [-3.64, 4.27, 36.58], [-1.8, 1.08, 34.77], [-3.63, 4.27, 32.98], [0.01, 4.25, 29.95], [-1.83, 1.06, 31.24], [-3.67, -2.12, 29.53]], "largest_force_eV_per_A": 0.022}, "notes_on_the_results": {"warnings": ["Spin–orbit coupling may close or invert K₃Bi's gap, so its edges may be out by a few tenths of an eV.", "The joined cell has next to no gap in r²SCAN, so the offsets depend on how the states there are filled.", "The joined cell has rearranged, moving an atom of K in K₃Bi by 1.3 Å, and another search could end elsewhere.", "The comparison with measurements had no search of the whole zone, and took every spin–orbit shift from r²SCAN, so it doesn't test how the edges of K₃Bi are found here."]}, "run_times": ["structure search with the learned potential PET-MAD and D3 (56 atoms): 66 s on 16 vCPUs (Intel Xeon).", "r²SCAN+rVV10 potentials and edges of a bulk crystal in our DFT code, 2 runs (3 to 8 atoms): 8 to 11 s each on 16 vCPUs (AMD EPYC, Intel Xeon).", "HSE06 band edges of a bulk crystal in our DFT code, 2 runs (3 to 8 atoms): 8 to 17 s each on 16 vCPUs (AMD EPYC).", "r²SCAN+rVV10 relaxation of a slab in our DFT code, 3 runs (20 to 56 atoms): 21 to 240 s each on 16 vCPUs (AMD EPYC).", "r²SCAN+rVV10 single point of a slab in our DFT code, 3 runs (20 to 56 atoms): 12 to 58 s each on 16 vCPUs (AMD EPYC).", "HSE06 band edges of ZrS₂, at listed points and over the zone, in our DFT code (3 atoms): 10 s on 16 vCPUs (AMD EPYC).", "HSE06 band edges of K₃Bi, at listed points and over the zone, in our DFT code (8 atoms): 13 s on 16 vCPUs (Intel Xeon).", "HSE06 band edges of K₃Bi over the zone, without and with spin–orbit coupling, each started from r²SCAN, in our DFT code (8 atoms): 55 s on 16 vCPUs (Intel Xeon)."]}